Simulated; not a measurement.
{"formula": "NiRuSi", "space_group": "Pnma", "property": "Bader charges", "method": {"name": "r²SCAN, with Bader's analysis of the density", "program": "our DFT code", "known_error": "In our tests on over 100 crystals, our DFT code's and VASP's mean charges of an element differed by 0.01 e in the median, and by about 0.3 e at most, in perchlorates, where our DFT code's match a calculation with all the electrons."}, "notes": ["A Bader charge is not an oxidation state: in a salt it's usually smaller, and in an alloy it also counts how the atoms share the space.", "Our own script averages the atoms' charges, and gives any maximum of the density on a bond between two like atoms of a non-metal or metalloid to those atoms.", "Electrons between the atoms, as in an electride, count as an atom's unless the density has a maximum there."], "values": {"mean_charges_e": {"Ni": -0.32, "Ru": -0.33, "Si": 0.65}, "mean_basin_volumes_Å3": {"Ni": 10.8, "Ru": 15.0, "Si": 9.8}}, "structure": {"cell": {"a": 5.503, "b": 3.707, "c": 6.962}, "sites": [["Ni", "4c", 0.1523, 0.25, 0.0618], ["Ru", "4c", 0.0274, 0.25, 0.6886], ["Si", "4c", 0.2473, 0.25, 0.381]], "relaxed_in": "r²SCAN", "starting_structure": "a guess, made by putting other elements into another crystal's structure, and relaxing or resizing it with learned potentials"}, "ground_state": {"method": "r²SCAN", "program": "our DFT code", "energy_above_hull_meV_per_atom": 0, "magnetic_order": "none"}, "run_times": {"this_property": ["Our DFT code, r²SCAN single point with Bader charges (12 atoms, 630 k-points): 66 s on 4 vCPUs (AMD EPYC)."]}}